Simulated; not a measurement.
{"subject": "Diffusion of Si along the Σ11 (332)[1-10] symmetric tilt boundary of Al (fcc)", "series": ["Solutes and the host's own atoms diffusing along the Σ11 (332)[1-10] symmetric tilt boundary of Al (fcc), in which the moving element changes", "Diffusion of Si along grain boundaries of Al (fcc), in which the boundary changes", "Diffusion of Si along the Σ11 (332)[1-10] symmetric tilt boundary of metals, in which the host changes"], "method": "Plane-wave PAW r²SCAN, at a cutoff of 300 eV, with no spin–orbit coupling, zero-point energy, tunnelling or entropy. The periodic cell has 204 sites and one defect, 8.5 Å from its images. Its size is fixed, as are the atoms at its second boundary, 14.8 Å away. The perfect crystal's cell has 108 sites, and meshes that are about as dense. A learned potential proposed the defect's forms and the hops between them, some of several atoms at once, within about 4.5 Å of the boundary. An optimiser of ours then relaxed on r²SCAN's forces the forms that might be lowest, and the forms and saddles of the lowest routes, aiming at 0.03 eV/Å, on 3 k-points and with a Gaussian smearing of 0.25 eV. Those runs had no spin. It passed by those of the host's hops that the potential, corrected by the case's DFT results, put about 0.3 eV or more under their route's top. Hops in which atoms pass from site to site in a ring round the cell were left out. Each relaxed hop was traced from end to end, in steps that move no atom by more than about 1 Å, so a short one may have no points but its ends and its top. No frequencies were calculated. Each energy is a single point on 17 k-points, with a search for lower electronic states, extrapolated from a smearing of 0.15 eV. There the program solves a few k-points and interpolates to the rest, and the search's trials take a coarser mesh. The other methods are such single points on r²SCAN's deciding structures, on 17 k-points, scaled to their own volume of Al: PBEsol (300 eV, lengths × 1.0048) and RPBE (300 eV, lengths × 1.0177). Lengths, charges and moments are r²SCAN's. A route is a chain of hops that carries Si on without end, at least partly along the named direction, and its migration barrier is its highest point over that defect's lowest form. A guest and its vacancy or extra atom travel together, within about half the cell's width, so routes on which they part are left out. Each activation energy counts from the lowest state in its own cell, so where the boundary binds the mover it can have a higher one than the crystal and still carry more. An activation energy adds the cost of forming that defect from the lowest state of Si in the same cell, with the host's atoms taken from or given to the perfect crystal.", "known_errors": "In random cases without a gap, a second search, twice as hard and on another potential, changed the easiest direction's value by 0.03 eV on average (2% of the mean value), and by over 0.1 eV in 4 of 32, and the other direction's by 0.02 eV on average (1% of the mean value), and by over 0.1 eV in 3 of 32. In tests, mostly of metals' grain boundaries, a new search in a cell of about twice the area changed the easiest direction's value by 0.15 eV on average (8% of the mean value), and by over 0.1 eV in 7 of 12, and the other direction's by 0.13 eV on average (6% of the mean value), and by over 0.1 eV in 3 of 11. One ordered boundary or interface at 0 K isn't a real one, which is more disordered and has many routes.", "lab_check": "This sort missed its lab check, of activation energies in metals. Differences between guests in one metal were off by 0.41 eV, or 148% of their measured size. Differences between metals' self-diffusion were off by 0.50 eV, or 54% of their measured size. Most guests' measurements are of the triple product, which includes segregation, and were compared with the route's top over the guest in the perfect crystal. The median of three of our higher-energy boundaries stood for a polycrystal. Each was taken in its easiest direction, though a real polycrystal needs the harder ones too.", "clean_boundary": {"method": "r²SCAN", "crystal": "fcc", "sigma": 11, "disorientation_deg": 50.48, "energy_J_m2": 0.542, "excess_volume_A": 0.36, "work_of_separation_J_m2": 1.48, "roomiest_hole_radius_A": 2.29, "roomiest_hole_radius_in_the_bulk_A": 2.0, "repeat_in_coincidence_cells": 1, "found_by": "A search of 1,744 trials on interatomic potentials, ranked by the learned PET-MAD, varied the grains' slide, the boundary's number of atoms and its repeat, at the crystal's composition. r²SCAN relaxed the lowest candidates, and this is the lowest of those that ended soundly, or the simplest that ties with it."}, "in_the_perfect_crystal": [{"defect": "Si on a site", "searched": {"PET-MAD": {"starts": 5, "forms": 1}, "r²SCAN": {"forms": 1}}, "forms": [{"form": "A", "Si": {"neighbours_A": {"Al": [2.8, 2.8, 2.81, 2.81, 2.81, 2.81, 2.81, 2.81, 2.81, 2.81, 2.81, 2.81]}, "next_atom_beyond_those_A": 3.98, "Voronoi_volume_A3": 15.7, "from_the_nearest_Al_site_A": 0.01}, "over_the_lowest_form_eV": {"r²SCAN": 0.0}}], "lowest_form_over_the_lowest_state_of_Si_here_eV": {"r²SCAN": 0.0, "PBEsol": 0.0, "RPBE": 0.0}}, {"defect": "Si in place of Al, with one Al vacancy", "searched": {"PET-MAD": {"starts": 20, "forms": 6, "paths": 12}, "r²SCAN": {"forms": 5, "paths": 2, "further_tops_looked_at": 1}}, "forms": [{"form": "A", "Si": {"neighbours_A": {"Al": [2.75, 2.75, 2.75, 2.76, 2.81, 2.82, 2.83, 2.83, 2.83, 2.83, 2.83]}, "next_atom_beyond_those_A": 3.94, "Voronoi_volume_A3": 16.6, "from_the_nearest_Al_site_A": 0.04}, "emptiest_Al_site_before_it_was_emptied": {"neighbours_A": {"Al": [2.82, 2.82, 2.82, 2.82, 2.82, 2.82, 2.82, 2.82, 2.82, 2.82, 2.82, 2.82]}, "next_atom_beyond_those_A": 3.99, "Voronoi_volume_A3": 15.9}, "nearest_atom_to_that_site_now_A": 2.75, "Si_to_that_A": 2.79, "over_the_lowest_form_eV": {"r²SCAN": 0.0}}, {"form": "B", "Si": {"neighbours_A": {"Al": [2.79, 2.8, 2.81, 2.81, 2.81, 2.81, 2.81, 2.81, 2.81, 2.82, 2.83, 2.83]}, "next_atom_beyond_those_A": 3.98, "Voronoi_volume_A3": 15.7, "from_the_nearest_Al_site_A": 0.01}, "emptiest_Al_site_before_it_was_emptied": {"neighbours_A": {"Al": [2.82, 2.82, 2.82, 2.82, 2.82, 2.82, 2.82, 2.82, 2.82, 2.82, 2.82, 2.82]}, "next_atom_beyond_those_A": 3.99, "Voronoi_volume_A3": 15.9}, "nearest_atom_to_that_site_now_A": 2.78, "Si_to_that_A": 4.9, "over_the_lowest_form_eV": {"r²SCAN": 0.08}}, {"form": "C", "Si": {"neighbours_A": {"Al": [2.8, 2.8, 2.8, 2.8, 2.8, 2.81, 2.81, 2.81, 2.81, 2.82, 2.82, 2.82]}, "next_atom_beyond_those_A": 3.97, "Voronoi_volume_A3": 15.7, "from_the_nearest_Al_site_A": 0.01}, "emptiest_Al_site_before_it_was_emptied": {"neighbours_A": {"Al": [2.82, 2.82, 2.82, 2.82, 2.82, 2.82, 2.82, 2.82, 2.82, 2.82, 2.82, 2.82]}, "next_atom_beyond_those_A": 3.99, "Voronoi_volume_A3": 15.9}, "nearest_atom_to_that_site_now_A": 2.78, "Si_to_that_A": 4.01, "over_the_lowest_form_eV": {"r²SCAN": 0.09}}], "lowest_form_over_the_lowest_state_of_Si_here_eV": {"r²SCAN": 0.66, "PBEsol": 0.71, "RPBE": 0.59}, "main_hops": [{"hop": 1, "between_forms": ["A", "A"], "atoms_that_move_A": [["Si", 2.75]], "Si_at_the_top": {"neighbours_A": {"Al": [2.52, 2.52, 2.53, 2.53, 3.04, 3.05, 3.06, 3.07]}, "next_atom_beyond_those_A": 3.71, "Voronoi_volume_A3": 19.4}, "top_over_its_two_ends_eV": {"r²SCAN": [0.63, 0.63]}, "top_over_the_lowest_form_eV": {"r²SCAN": 0.63}}, {"hop": 2, "between_forms": ["A", "A"], "atoms_that_move_A": [["Al", 2.69]], "Al_at_the_top": {"neighbours_A": {"Si": [2.52], "Al": [2.58, 2.59, 2.63, 3.01, 3.02, 3.12, 3.12]}, "next_atom_beyond_those_A": 3.61, "Voronoi_volume_A3": 19.9}, "top_over_its_two_ends_eV": {"r²SCAN": [0.69, 0.69]}, "top_over_the_lowest_form_eV": {"r²SCAN": 0.69}}], "lowest_route_in_any_direction": {"hops_in_a_repeat": 4, "repeat_A": 2.83, "highest_hop": 2, "migration_barrier_eV": {"r²SCAN": 0.69, "PBEsol": 0.57, "RPBE": 0.52}}}, {"defect": "Si as an interstitial, or on a site beside an interstitial Al atom", "not_calculated": "The learned potential put this defect's forms, and any routes that it found, over 1 eV above another's."}], "at_the_boundary": [{"defect": "Si on a site", "searched": {"PET-MAD": {"starts": 26, "forms": 10}, "r²SCAN": {"forms": 3}}, "forms": [{"form": "A", "Si": {"height_A": 0.64, "neighbours_A": {"Al": [2.59, 2.62, 2.67, 2.67, 2.75, 2.76, 2.76, 2.76, 2.81, 2.82]}, "next_atom_beyond_those_A": 3.8, "Voronoi_volume_A3": 15.6, "from_the_nearest_Al_site_A": 0.08}, "over_the_lowest_form_eV": {"r²SCAN": 0.0}}], "lowest_form_over_the_lowest_state_of_Si_here_eV": {"r²SCAN": 0.0, "PBEsol": 0.0, "RPBE": 0.0}}, {"defect": "Si in place of Al, with one Al vacancy", "searched": {"PET-MAD": {"starts": 232, "forms": 217, "paths": 454}, "r²SCAN": {"forms": 15, "paths": 14, "further_tops_looked_at": 14}}, "forms": [{"form": "A", "Si": {"height_A": 0.63, "neighbours_A": {"Al": [2.58, 2.6, 2.64, 2.66, 2.68, 2.71, 2.72, 2.72, 2.74]}, "next_atom_beyond_those_A": 3.79, "Voronoi_volume_A3": 15.9, "from_the_nearest_Al_site_A": 0.12}, "emptiest_Al_site_before_it_was_emptied": {"height_A": 0.59, "neighbours_A": {"Al": [2.66, 2.69, 2.72, 2.72, 2.75, 2.75, 2.8, 2.8, 2.82, 2.82]}, "next_atom_beyond_those_A": 3.77, "Voronoi_volume_A3": 16.3}, "nearest_atom_to_that_site_now_A": 2.42, "Si_to_that_A": 2.84, "over_the_lowest_form_eV": {"r²SCAN": 0.0}}, {"form": "B", "Si": {"height_A": 0.61, "neighbours_A": {"Al": [2.57, 2.6, 2.63, 2.66, 2.68, 2.69, 2.7, 2.71, 2.77]}, "next_atom_beyond_those_A": 3.59, "Voronoi_volume_A3": 15.6, "from_the_nearest_Al_site_A": 0.13}, "emptiest_Al_site_before_it_was_emptied": {"height_A": 0.59, "neighbours_A": {"Al": [2.66, 2.69, 2.72, 2.72, 2.75, 2.75, 2.8, 2.8, 2.82, 2.82]}, "next_atom_beyond_those_A": 3.77, "Voronoi_volume_A3": 16.3}, "nearest_atom_to_that_site_now_A": 1.85, "Si_to_that_A": 2.86, "host_atoms_well_off_their_sites": 1, "over_the_lowest_form_eV": {"r²SCAN": 0.03}}, {"form": "C", "Si": {"height_A": 0.59, "neighbours_A": {"Al": [2.58, 2.63, 2.67, 2.69, 2.7, 2.71, 2.72, 2.74, 2.86]}, "next_atom_beyond_those_A": 3.83, "Voronoi_volume_A3": 16.5, "from_the_nearest_Al_site_A": 0.13}, "emptiest_Al_site_before_it_was_emptied": {"height_A": 1.69, "neighbours_A": {"Al": [2.75, 2.75, 2.77, 2.82, 2.82, 2.82, 2.82, 2.83, 2.83, 2.91, 2.91, 2.94]}, "next_atom_beyond_those_A": 3.95, "Voronoi_volume_A3": 16.0}, "nearest_atom_to_that_site_now_A": 2.55, "Si_to_that_A": 2.74, "over_the_lowest_form_eV": {"r²SCAN": 0.17}}, {"form": "D", "Si": {"height_A": 0.62, "neighbours_A": {"Al": [2.59, 2.59, 2.68, 2.69, 2.69, 2.72, 2.72, 2.75, 2.86]}, "next_atom_beyond_those_A": 3.84, "Voronoi_volume_A3": 16.6, "from_the_nearest_Al_site_A": 0.1}, "emptiest_Al_site_before_it_was_emptied": {"height_A": 0.63, "neighbours_A": {"Al": [2.78, 2.78, 2.8, 2.8, 2.82, 2.82, 2.93, 2.93, 2.94, 2.96, 2.96, 3.01]}, "next_atom_beyond_those_A": 4.07, "Voronoi_volume_A3": 17.0}, "nearest_atom_to_that_site_now_A": 2.6, "Si_to_that_A": 2.73, "over_the_lowest_form_eV": {"r²SCAN": 0.25}}, {"form": "E", "Si": {"height_A": 0.62, "neighbours_A": {"Al": [2.7, 2.73, 2.74, 2.76, 2.8, 2.83, 2.85, 2.85, 2.88, 2.98, 3.01]}, "next_atom_beyond_those_A": 3.98, "Voronoi_volume_A3": 16.9, "from_the_nearest_Al_site_A": 0.09}, "emptiest_Al_site_before_it_was_emptied": {"height_A": 0.59, "neighbours_A": {"Al": [2.66, 2.69, 2.72, 2.72, 2.75, 2.75, 2.8, 2.8, 2.82, 2.82]}, "next_atom_beyond_those_A": 3.77, "Voronoi_volume_A3": 16.3}, "nearest_atom_to_that_site_now_A": 1.69, "Si_to_that_A": 2.79, "host_atoms_well_off_their_sites": 1, "over_the_lowest_form_eV": {"r²SCAN": 0.36}}, {"form": "F", "Si": {"height_A": 0.62, "neighbours_A": {"Al": [2.66, 2.68, 2.71, 2.74, 2.76, 2.79, 2.86, 2.94, 2.96, 3.02, 3.03]}, "next_atom_beyond_those_A": 4.01, "Voronoi_volume_A3": 16.9, "from_the_nearest_Al_site_A": 0.06}, "emptiest_Al_site_before_it_was_emptied": {"height_A": 0.63, "neighbours_A": {"Al": [2.78, 2.78, 2.8, 2.8, 2.82, 2.82, 2.93, 2.93, 2.94, 2.96, 2.96, 3.01]}, "next_atom_beyond_those_A": 4.07, "Voronoi_volume_A3": 17.0}, "nearest_atom_to_that_site_now_A": 2.56, "Si_to_that_A": 2.86, "over_the_lowest_form_eV": {"r²SCAN": 0.61}}], "lowest_form_over_the_lowest_state_of_Si_here_eV": {"r²SCAN": 0.42, "PBEsol": 0.39, "RPBE": 0.35}, "main_hops": [{"hop": 1, "between_forms": ["A", "A"], "atoms_that_move_A": [["Si", 2.84]], "Si_at_the_top": {"height_A": 0.5, "neighbours_A": {"Al": [2.42, 2.48, 2.58, 2.59, 2.6, 2.98, 3.0]}, "next_atom_beyond_those_A": 3.58, "Voronoi_volume_A3": 18.2}, "top_over_its_two_ends_eV": {"r²SCAN": [0.31, 0.31]}, "top_over_the_lowest_form_eV": {"r²SCAN": 0.31}}, {"hop": 2, "between_forms": ["C", "C"], "atoms_that_move_A": [["Al", 2.78]], "Al_at_the_top": {"height_A": 1.71, "neighbours_A": {"Si": [2.59], "Al": [2.66, 2.7, 2.83, 2.85, 2.98, 3.05, 3.07, 3.22, 3.28]}, "next_atom_beyond_those_A": 3.67, "Voronoi_volume_A3": 20.1}, "top_over_its_two_ends_eV": {"r²SCAN": [0.43, 0.43]}, "top_over_the_lowest_form_eV": {"r²SCAN": 0.6}}, {"hop": 3, "between_forms": ["A", "C"], "atoms_that_move_A": [["Al", 2.41]], "Al_at_the_top": {"height_A": 0.47, "neighbours_A": {"Si": [2.56], "Al": [2.59, 2.59, 2.65]}, "next_atom_beyond_those_A": 2.98, "Voronoi_volume_A3": 19.6}, "top_over_its_two_ends_eV": {"r²SCAN": [0.64, 0.46]}, "top_over_the_lowest_form_eV": {"r²SCAN": 0.64}}, {"hop": 4, "between_forms": ["E", "D"], "atoms_that_move_A": [["Si", 2.72], ["Al", 1.01]], "Si_at_the_top": {"height_A": 0.4, "neighbours_A": {"Al": [2.5, 2.51, 2.57, 2.6, 2.71, 2.82, 3.0]}, "next_atom_beyond_those_A": 3.34, "Voronoi_volume_A3": 18.0}, "top_over_its_two_ends_eV": {"r²SCAN": [0.46, 0.57]}, "top_over_the_lowest_form_eV": {"r²SCAN": 0.82}}, {"hop": 5, "between_forms": ["one that isn't listed", "one that isn't listed"], "atoms_that_move_A": [["Al", 2.76]], "Al_at_the_top": {"height_A": 0.52, "neighbours_A": {"Al": [2.65, 2.68, 2.76, 2.87, 2.95, 3.2], "Si": [2.94]}, "next_atom_beyond_those_A": 3.47, "Voronoi_volume_A3": 22.0}, "top_over_the_lowest_form_eV": {"r²SCAN": 0.83}}, {"hop": 6, "between_forms": ["E", "F"], "atoms_that_move_A": [["Al", 2.56], ["Al", 1.05]], "Al_at_the_top": {"height_A": 0.58, "neighbours_A": {"Si": [2.58], "Al": [2.59, 2.63, 2.73, 2.93, 2.97, 2.99, 3.19, 3.22]}, "next_atom_beyond_those_A": 3.33, "Voronoi_volume_A3": 19.0}, "top_over_its_two_ends_eV": {"r²SCAN": [0.56, 0.32]}, "top_over_the_lowest_form_eV": {"r²SCAN": 0.92}}], "lowest_route_along_[1-10]": {"hops_in_a_repeat": 4, "repeat_A": {"[1-10]": 2.82, "[11-3]": 0.0}, "highest_hop": 3, "migration_barrier_eV": {"r²SCAN": 0.64, "PBEsol": 0.59, "RPBE": 0.5}}, "lowest_route_along_[11-3]": {"hops_in_a_repeat": 26, "repeat_A": {"[1-10]": 0.0, "[11-3]": 13.25}, "highest_hop": 6, "migration_barrier_eV": {"r²SCAN": 0.92, "PBEsol": 0.76, "RPBE": 0.7}}}, {"defect": "Si as an interstitial, or on a site beside an interstitial Al atom", "searched": {"PET-MAD": {"starts": 168, "forms": 61, "paths": 868}, "r²SCAN": {"forms": 12, "paths": 14, "further_tops_looked_at": 14}}, "forms": [{"form": "A", "Si": {"height_A": 0.54, "neighbours_A": {"Al": [2.47, 2.51, 2.51, 2.54, 2.57, 2.58, 2.62, 2.62]}, "next_atom_beyond_those_A": 3.6, "Voronoi_volume_A3": 14.4, "from_the_nearest_Al_site_A": 2.21}, "over_the_lowest_form_eV": {"r²SCAN": 0.0}}, {"form": "B", "Si": {"height_A": 0.17, "neighbours_A": {"Al": [2.49, 2.5, 2.52, 2.58, 2.59, 2.74, 2.87, 3.12]}, "next_atom_beyond_those_A": 3.25, "Voronoi_volume_A3": 16.0, "from_the_nearest_Al_site_A": 1.59}, "Al_atom_farthest_off_a_site": {"height_A": 0.08, "neighbours_A": {"Al": [2.56, 2.58, 2.65, 2.69, 2.69, 2.72, 2.88, 2.98, 3.07]}, "next_atom_beyond_those_A": 3.43, "Voronoi_volume_A3": 16.8, "from_the_nearest_Al_site_A": 1.66}, "Si_to_that_A": 4.22, "host_atoms_well_off_their_sites": 2, "over_the_lowest_form_eV": {"r²SCAN": 0.61}}, {"form": "C", "Si": {"height_A": 0.49, "neighbours_A": {"Al": [2.52, 2.55, 2.57, 2.57, 2.6, 2.72, 2.74, 2.74]}, "next_atom_beyond_those_A": 3.56, "Voronoi_volume_A3": 17.7, "from_the_nearest_Al_site_A": 2.17}, "Al_atom_farthest_off_a_site": {"height_A": 0.52, "neighbours_A": {"Al": [2.55, 2.56, 2.6, 2.62, 2.63, 2.65, 2.71, 2.71], "Si": [2.72]}, "next_atom_beyond_those_A": 3.57, "Voronoi_volume_A3": 15.0, "from_the_nearest_Al_site_A": 2.25}, "Si_to_that_A": 2.72, "host_atoms_well_off_their_sites": 1, "over_the_lowest_form_eV": {"r²SCAN": 0.9}}], "lowest_form_over_the_lowest_state_of_Si_here_eV": {"r²SCAN": 0.19, "PBEsol": 0.15, "RPBE": 0.11}, "main_hops": [{"hop": 1, "between_forms": ["A", "A"], "atoms_that_move_A": [["Si", 2.82]], "Si_at_the_top": {"height_A": 0.6, "neighbours_A": {"Al": [2.35, 2.4, 2.5, 2.62, 2.62, 2.69, 2.7]}, "next_atom_beyond_those_A": 3.33, "Voronoi_volume_A3": 15.5}, "top_over_its_two_ends_eV": {"r²SCAN": [0.54, 0.54]}, "top_over_the_lowest_form_eV": {"r²SCAN": 0.54}}, {"hop": 2, "between_forms": ["C", "one that isn't listed"], "atoms_that_move_A": [["Al", 2.83], ["Si", 2.59]], "Si_at_the_top": {"height_A": 0.89, "neighbours_A": {"Al": [2.72, 2.72, 2.74, 2.77, 2.77, 2.79, 2.84, 2.88, 2.93, 3.06, 3.07, 3.27]}, "next_atom_beyond_those_A": 3.7, "Voronoi_volume_A3": 16.8}, "top_over_the_lowest_form_eV": {"r²SCAN": 1.18}}, {"hop": 3, "between_forms": ["one that isn't listed", "one that isn't listed"], "atoms_that_move_A": [["Si", 2.6], ["Al", 2.53], ["Al", 2.05]], "Si_at_the_top": {"height_A": 0.48, "neighbours_A": {"Al": [2.56, 2.57, 2.59, 2.59, 2.61, 2.61, 2.85, 3.15, 3.24, 3.27]}, "next_atom_beyond_those_A": 3.62, "Voronoi_volume_A3": 16.0}, "top_over_the_lowest_form_eV": {"r²SCAN": 1.19}}, {"hop": 4, "between_forms": ["one that isn't listed", "one that isn't listed"], "atoms_that_move_A": [["Si", 2.61]], "Si_at_the_top": {"height_A": 0.43, "neighbours_A": {"Al": [2.44, 2.45, 2.49, 2.56, 2.68, 2.72]}, "next_atom_beyond_those_A": 3.08, "Voronoi_volume_A3": 16.9}, "top_over_the_lowest_form_eV": {"r²SCAN": 1.22}}, {"hop": 5, "between_forms": ["C", "B"], "atoms_that_move_A": [["Al", 2.97], ["Al", 1.29], ["Si", 1.04]], "Si_at_the_top": {"height_A": 0.53, "neighbours_A": {"Al": [2.46, 2.52, 2.55, 2.57, 2.64, 2.64, 2.65, 2.79]}, "next_atom_beyond_those_A": 3.66, "Voronoi_volume_A3": 15.8}, "top_over_its_two_ends_eV": {"r²SCAN": [0.32, 0.62]}, "top_over_the_lowest_form_eV": {"r²SCAN": 1.23}}], "lowest_route_along_[1-10]": {"hops_in_a_repeat": 1, "repeat_A": {"[1-10]": 2.82, "[11-3]": 0.0}, "highest_hop": 1, "migration_barrier_eV": {"r²SCAN": 0.54, "PBEsol": 0.46, "RPBE": 0.43}}, "lowest_route_along_[11-3]": {"hops_in_a_repeat": 16, "repeat_A": {"[1-10]": 5.65, "[11-3]": 13.25}, "highest_hop": 5, "migration_barrier_eV": {"r²SCAN": 1.23, "PBEsol": 1.16, "RPBE": 1.02}}}], "result": {"in the perfect crystal": {"carried_in_r²SCAN_by": "Si in place of Al, with one Al vacancy", "activation_energy_eV": {"r²SCAN": 1.35, "PBEsol": 1.28, "RPBE": 1.11}}, "along [1-10]": {"carried_in_r²SCAN_by": "Si as an interstitial, or on a site beside an interstitial Al atom", "activation_energy_eV": {"r²SCAN": 0.73, "PBEsol": 0.6, "RPBE": 0.54}}, "along [11-3]": {"carried_in_r²SCAN_by": "Si in place of Al, with one Al vacancy", "activation_energy_eV": {"r²SCAN": 1.34, "PBEsol": 1.15, "RPBE": 1.05}}, "segregation_energy_eV_negative_if_bound": {"r²SCAN": -0.31, "PBEsol": -0.25, "RPBE": -0.24}, "easiest_top_over_the_lowest_state_in_the_perfect_crystal_eV": {"r²SCAN": 0.42, "PBEsol": 0.36, "RPBE": 0.3}, "easiest_direction_less_the_perfect_crystal_eV": {"r²SCAN": -0.62, "PBEsol": -0.67, "RPBE": -0.57}, "agreement": "The methods agree on the sign. In r²SCAN, PBEsol and RPBE the activation energy is lower along the boundary. They span 0.10 eV, or 15% of the largest.", "with_the_segregation_energy_counted": {"about": "That difference plus the segregation energy is the change in the activation energy of the flux of Si, while it's dilute and in equilibrium with the perfect crystal. A strongly bound one soon fills its sites, and then gains less.", "easiest_direction_less_the_perfect_crystal_eV": {"r²SCAN": -0.92, "PBEsol": -0.92, "RPBE": -0.81}, "agreement": "The methods agree on the sign. In r²SCAN, PBEsol and RPBE that flux has a lower activation energy along the boundary. They span 0.11 eV, or 12% of the largest."}, "log10_rates": {"about": "The common logarithm of (kT/h) exp(−E/kT), per second, with that activation energy as E. The prefactor is assumed, and entropies and correlation are left out, so it may be off by a few powers of ten.", "at_100_C": {"easiest direction": {"r²SCAN": 3.0, "PBEsol": 4.8, "RPBE": 5.6, "spread": 2.6}, "perfect crystal": {"r²SCAN": -5.3, "PBEsol": -4.4, "RPBE": -2.1, "spread": 3.2}}, "at_400_C": {"easiest direction": {"r²SCAN": 7.7, "PBEsol": 8.7, "RPBE": 9.1, "spread": 1.4}, "perfect crystal": {"r²SCAN": 3.0, "PBEsol": 3.6, "RPBE": 4.8, "spread": 1.8}}}}, "structures": {"of": "Si as an interstitial, or on a site beside an interstitial Al atom, at the boundary, relaxed in r²SCAN", "cell_A": [[8.4739, 0.0, 0.0], [0.0, 13.2488, 0.0], [0.0, 0.0, 29.6866]], "boundary_at_z_A": 14.84, "symbols": "Al Al Al Al Al Al Al Al Al Al Al Al Al Al Al Al Al Al Al Al Al Al Al Al Al Al Al Al Al Al Al Al Al Al Al Al Al Al Al Al Al Al Al Al Al Al Al Al Al Al Al Al Al Al Al Al Al Al Al Al Al Al Al Al Al Al Al Al Al Al Al Al Al Al Al Al Al Al Al Al Al Al Al Al Al Al Al Al Al Al Al Al Al Al Al Al Al Al Al Al Al Al Al Al Al Al Al Al Al Al Al Al Al Al Al Al Al Al Al Al Al Al Al Al Al Al Al Al Al Al Al Al Al Al Al Al Al Al Al Al Al Al Al Al Al Al Al Al Al Al Al Al Al Al Al Al Al Al Al Al Al Al Al Al Al Al Al Al Al Al Al Al Al Al Al Al Al Al Al Al Al Al Al Al Al Al Al Al Al Al Al Al Al Al Al Al Al Al Al Al Al Al Al Al Si", "lowest_form_A": [[0.71, 9.9, 0.59], [2.12, 12.33, 0.63], [0.71, 1.39, 1.27], [2.12, 3.9, 1.68], [0.71, 6.35, 1.85], [0.71, 12.97, 27.83], [2.12, 10.52, 28.0], [0.71, 8.01, 28.41], [2.12, 5.7, 29.05], [0.71, 3.28, 29.09], [3.53, 9.9, 0.59], [4.94, 12.33, 0.63], [3.53, 1.39, 1.27], [4.94, 3.9, 1.68], [3.53, 6.35, 1.85], [3.53, 12.97, 27.83], [4.94, 10.52, 28.0], [3.53, 8.01, 28.41], [4.94, 5.7, 29.05], [3.53, 3.28, 29.09], [6.36, 9.9, 0.59], [7.77, 12.33, 0.63], [6.36, 1.39, 1.27], [7.77, 3.9, 1.68], [6.36, 6.35, 1.85], [6.36, 12.97, 27.83], [7.77, 10.52, 28.0], [6.36, 8.01, 28.41], [7.77, 5.7, 29.05], [6.36, 3.28, 29.09], [2.12, 8.66, 2.55], [0.71, 11.18, 2.96], [2.12, 0.28, 3.38], [0.71, 2.7, 3.79], [2.13, 5.13, 4.15], [0.71, 7.49, 4.63], [2.12, 9.93, 5.06], [0.71, 12.33, 5.52], [2.13, 1.5, 5.91], [0.72, 3.91, 6.32], [2.13, 6.3, 6.74], [0.72, 8.72, 7.16], [2.13, 11.13, 7.63], [0.72, 0.29, 8.05], [2.14, 2.68, 8.46], [0.73, 5.09, 8.86], [2.14, 7.51, 9.26], [0.73, 9.93, 9.74], [2.14, 12.36, 10.18], [0.73, 1.46, 10.66], [2.14, 3.88, 10.96], [0.73, 6.32, 11.38], [2.16, 8.69, 11.82], [0.73, 11.18, 12.26], [2.15, 0.24, 12.99], [0.74, 2.68, 13.13], [2.22, 5.15, 13.38], [0.74, 7.6, 13.99], [2.16, 9.94, 14.24], [2.18, 3.29, 15.43], [0.74, 0.89, 15.48], [2.15, 11.81, 16.13], [0.74, 9.31, 16.53], [2.21, 6.94, 16.91], [0.73, 4.41, 17.62], [2.15, 2.02, 17.82], [0.73, 12.93, 18.25], [2.14, 10.52, 18.66], [0.72, 8.1, 19.07], [2.14, 5.72, 19.55], [0.73, 3.24, 20.02], [2.14, 0.86, 20.4], [0.73, 11.71, 20.79], [2.14, 9.31, 21.22], [0.72, 6.91, 21.64], [2.13, 4.49, 22.08], [0.72, 2.08, 22.54], [2.13, 12.92, 22.93], [0.72, 10.53, 23.36], [2.12, 8.12, 23.77], [0.71, 5.71, 24.17], [2.12, 3.3, 24.63], [0.72, 0.86, 25.06], [2.13, 11.75, 25.53], [0.71, 9.32, 25.89], [2.12, 6.9, 26.31], [0.71, 4.55, 26.73], [2.12, 2.04, 27.13], [4.95, 8.67, 2.55], [3.53, 11.18, 2.96], [4.94, 0.28, 3.38], [3.54, 2.7, 3.79], [4.95, 5.14, 4.15], [3.54, 7.49, 4.63], [4.95, 9.93, 5.06], [3.54, 12.33, 5.52], [4.95, 1.5, 5.92], [3.54, 3.91, 6.32], [4.96, 6.3, 6.74], [3.55, 8.73, 7.16], [4.96, 11.13, 7.63], [3.54, 0.29, 8.06], [4.96, 2.68, 8.48], [3.55, 5.09, 8.86], [4.96, 7.52, 9.26], [3.56, 9.93, 9.74], [4.96, 12.35, 10.18], [3.55, 1.46, 10.66], [4.96, 3.9, 11.01], [3.58, 6.33, 11.36], [4.97, 8.67, 11.86], [3.56, 11.17, 12.26], [4.97, 0.23, 12.99], [3.57, 2.68, 13.14], [4.97, 5.21, 13.54], [3.56, 7.52, 14.19], [4.97, 9.93, 14.25], [4.97, 3.33, 15.44], [3.57, 0.88, 15.48], [4.97, 11.82, 16.12], [3.57, 9.32, 16.54], [4.97, 6.84, 16.66], [3.56, 4.53, 17.45], [4.97, 2.03, 17.82], [3.56, 12.93, 18.25], [4.97, 10.52, 18.66], [3.57, 8.11, 19.07], [4.96, 5.72, 19.53], [3.55, 3.28, 19.95], [4.96, 0.88, 20.39], [3.55, 11.71, 20.79], [4.96, 9.32, 21.22], [3.54, 6.91, 21.65], [4.95, 4.49, 22.06], [3.55, 2.09, 22.52], [4.96, 12.92, 22.93], [3.54, 10.53, 23.36], [4.95, 8.12, 23.78], [3.54, 5.71, 24.17], [4.95, 3.3, 24.63], [3.54, 0.86, 25.05], [4.95, 11.75, 25.53], [3.54, 9.32, 25.89], [4.94, 6.9, 26.31], [3.53, 4.55, 26.73], [4.95, 2.04, 27.13], [7.77, 8.67, 2.55], [6.36, 11.18, 2.96], [7.77, 0.28, 3.38], [6.36, 2.7, 3.79], [7.78, 5.13, 4.15], [6.36, 7.49, 4.63], [7.77, 9.93, 5.06], [6.36, 12.33, 5.52], [7.78, 1.5, 5.91], [6.37, 3.91, 6.32], [7.78, 6.3, 6.74], [6.37, 8.72, 7.16], [7.78, 11.13, 7.63], [6.37, 0.29, 8.06], [7.79, 2.68, 8.46], [6.37, 5.09, 8.86], [7.79, 7.51, 9.26], [6.37, 9.93, 9.74], [7.79, 12.35, 10.18], [6.37, 1.45, 10.66], [7.79, 3.88, 10.96], [6.37, 6.33, 11.36], [7.78, 8.69, 11.82], [6.38, 11.17, 12.26], [7.8, 0.23, 13.0], [6.38, 2.68, 13.14], [7.73, 5.14, 13.39], [6.38, 7.52, 14.19], [7.79, 9.94, 14.24], [7.77, 3.29, 15.44], [6.38, 0.88, 15.48], [7.8, 11.82, 16.13], [6.38, 9.32, 16.54], [7.73, 6.94, 16.91], [6.38, 4.53, 17.45], [7.79, 2.02, 17.82], [6.38, 12.92, 18.25], [7.79, 10.51, 18.66], [6.36, 8.11, 19.07], [7.78, 5.72, 19.55], [6.38, 3.28, 19.95], [7.78, 0.87, 20.4], [6.38, 11.71, 20.79], [7.78, 9.31, 21.22], [6.37, 6.91, 21.65], [7.77, 4.5, 22.07], [6.37, 2.08, 22.52], [7.78, 12.92, 22.93], [6.36, 10.53, 23.36], [7.77, 8.12, 23.77], [6.36, 5.71, 24.17], [7.77, 3.3, 24.63], [6.36, 0.86, 25.05], [7.78, 11.75, 25.53], [6.36, 9.32, 25.89], [7.77, 6.9, 26.31], [6.36, 4.55, 26.73], [7.77, 2.04, 27.14], [0.74, 5.48, 15.39]], "top_of_the_easiest_route_A": [[0.71, 9.9, 0.59], [2.12, 12.33, 0.63], [0.71, 1.39, 1.27], [2.12, 3.9, 1.68], [0.71, 6.35, 1.85], [0.71, 12.97, 27.83], [2.12, 10.52, 28.0], [0.71, 8.01, 28.41], [2.12, 5.7, 29.05], [0.71, 3.28, 29.09], [3.53, 9.9, 0.59], [4.94, 12.33, 0.63], [3.53, 1.39, 1.27], [4.94, 3.9, 1.68], [3.53, 6.35, 1.85], [3.53, 12.97, 27.83], [4.94, 10.52, 28.0], [3.53, 8.01, 28.41], [4.94, 5.7, 29.05], [3.53, 3.28, 29.09], [6.36, 9.9, 0.59], [7.77, 12.33, 0.63], [6.36, 1.39, 1.27], [7.77, 3.9, 1.68], [6.36, 6.35, 1.85], [6.36, 12.97, 27.83], [7.77, 10.52, 28.0], [6.36, 8.01, 28.41], [7.77, 5.7, 29.05], [6.36, 3.28, 29.09], [2.12, 8.66, 2.55], [0.71, 11.16, 2.96], [2.12, 0.25, 3.37], [0.71, 2.67, 3.79], [2.13, 5.11, 4.15], [0.72, 7.47, 4.62], [2.12, 9.9, 5.06], [0.72, 12.29, 5.52], [2.13, 1.45, 5.9], [0.72, 3.87, 6.31], [2.14, 6.26, 6.73], [0.72, 8.68, 7.16], [2.13, 11.08, 7.64], [0.72, 0.23, 8.05], [2.14, 2.61, 8.42], [0.72, 5.04, 8.84], [2.14, 7.46, 9.26], [0.73, 9.86, 9.75], [2.15, 12.28, 10.19], [0.72, 1.37, 10.65], [2.15, 3.76, 10.85], [0.72, 6.26, 11.35], [2.15, 8.6, 11.84], [0.74, 11.09, 12.28], [2.16, 0.16, 13.01], [0.72, 2.59, 13.11], [2.15, 4.94, 13.18], [0.7, 7.45, 14.1], [2.16, 9.84, 14.26], [2.16, 3.23, 15.38], [0.74, 0.87, 15.49], [2.15, 11.81, 16.11], [0.72, 9.38, 16.57], [2.15, 7.21, 17.28], [0.74, 4.57, 17.43], [2.15, 2.08, 17.81], [0.74, 12.97, 18.23], [2.15, 10.56, 18.68], [0.66, 8.2, 19.2], [2.14, 5.75, 19.57], [0.73, 3.33, 19.94], [2.15, 0.92, 20.38], [0.73, 11.77, 20.79], [2.14, 9.37, 21.26], [0.72, 6.94, 21.67], [2.14, 4.52, 22.07], [0.73, 2.12, 22.5], [2.14, 12.96, 22.92], [0.72, 10.58, 23.38], [2.13, 8.15, 23.78], [0.72, 5.72, 24.18], [2.13, 3.32, 24.62], [0.72, 0.89, 25.04], [2.13, 11.78, 25.54], [0.71, 9.34, 25.89], [2.12, 6.91, 26.31], [0.71, 4.56, 26.73], [2.12, 2.05, 27.13], [4.95, 8.66, 2.55], [3.53, 11.16, 2.96], [4.95, 0.26, 3.38], [3.54, 2.67, 3.79], [4.95, 5.11, 4.15], [3.54, 7.47, 4.62], [4.95, 9.9, 5.06], [3.54, 12.3, 5.52], [4.96, 1.46, 5.91], [3.55, 3.87, 6.31], [4.96, 6.26, 6.73], [3.55, 8.68, 7.16], [4.96, 11.08, 7.64], [3.55, 0.23, 8.05], [4.97, 2.62, 8.46], [3.56, 5.04, 8.84], [4.97, 7.46, 9.26], [3.56, 9.86, 9.75], [4.97, 12.28, 10.19], [3.56, 1.37, 10.65], [4.97, 3.82, 10.98], [3.58, 6.27, 11.35], [4.99, 8.61, 11.85], [3.56, 11.1, 12.28], [4.99, 0.15, 13.02], [3.59, 2.59, 13.12], [4.97, 5.12, 13.48], [3.61, 7.45, 14.1], [4.99, 9.86, 14.25], [4.99, 3.3, 15.42], [3.58, 0.87, 15.48], [4.99, 11.82, 16.09], [3.6, 9.38, 16.57], [4.97, 6.94, 16.75], [3.56, 4.57, 17.43], [4.98, 2.08, 17.81], [3.57, 12.97, 18.23], [4.99, 10.58, 18.68], [3.63, 8.2, 19.2], [4.97, 5.77, 19.51], [3.56, 3.32, 19.94], [4.97, 0.92, 20.38], [3.56, 11.77, 20.79], [4.99, 9.38, 21.27], [3.55, 6.94, 21.67], [4.96, 4.53, 22.05], [3.55, 2.12, 22.5], [4.96, 12.96, 22.93], [3.55, 10.58, 23.38], [4.96, 8.15, 23.79], [3.54, 5.72, 24.18], [4.95, 3.32, 24.62], [3.54, 0.89, 25.04], [4.96, 11.78, 25.54], [3.54, 9.33, 25.89], [4.94, 6.91, 26.31], [3.53, 4.56, 26.73], [4.95, 2.05, 27.13], [7.77, 8.66, 2.55], [6.36, 11.16, 2.96], [7.77, 0.26, 3.38], [6.36, 2.67, 3.79], [7.78, 5.11, 4.15], [6.37, 7.47, 4.62], [7.78, 9.9, 5.06], [6.37, 12.3, 5.52], [7.78, 1.46, 5.91], [6.37, 3.87, 6.31], [7.78, 6.26, 6.74], [6.38, 8.68, 7.16], [7.78, 11.08, 7.64], [6.37, 0.23, 8.06], [7.79, 2.62, 8.46], [6.38, 5.03, 8.86], [7.79, 7.46, 9.26], [6.38, 9.86, 9.75], [7.79, 12.28, 10.19], [6.38, 1.39, 10.66], [7.8, 3.82, 10.98], [6.39, 6.25, 11.38], [7.79, 8.61, 11.85], [6.39, 11.1, 12.28], [7.8, 0.15, 13.02], [6.39, 2.62, 13.13], [7.8, 5.12, 13.47], [6.39, 7.42, 14.24], [7.8, 9.86, 14.25], [7.8, 3.3, 15.42], [6.4, 0.9, 15.49], [7.79, 11.83, 16.09], [6.4, 9.36, 16.56], [7.81, 6.94, 16.74], [6.39, 4.6, 17.38], [7.8, 2.08, 17.81], [6.39, 12.98, 18.23], [7.78, 10.58, 18.68], [6.38, 8.13, 19.04], [7.8, 5.76, 19.51], [6.38, 3.34, 19.91], [7.79, 0.93, 20.38], [6.38, 11.77, 20.8], [7.77, 9.38, 21.26], [6.37, 6.95, 21.64], [7.78, 4.53, 22.05], [6.38, 2.13, 22.5], [7.79, 12.96, 22.93], [6.37, 10.58, 23.39], [7.78, 8.15, 23.78], [6.37, 5.73, 24.16], [7.78, 3.32, 24.62], [6.37, 0.89, 25.04], [7.78, 11.78, 25.54], [6.36, 9.34, 25.9], [7.77, 6.91, 26.31], [6.36, 4.56, 26.73], [7.77, 2.05, 27.13], [2.15, 5.74, 15.45]]}, "run_times": ["search for forms and paths on the learned potential PET-MAD, 29 runs (107 to 205 atoms): 2 to 2,910 s each on 8 vCPUs (AMD EPYC, Intel Xeon).", "search for forms and paths on the learned potential PET-MAD, 2 runs (203 to 205 atoms): 2,780 to 10,281 s each on 16 vCPUs (AMD EPYC, Intel Xeon).", "force constants on the learned potential PET-MAD, from which DFT's optimiser starts, 23 runs (203 to 205 atoms): 56 to 452 s each on 8 vCPUs (AMD EPYC, Intel Xeon).", "r²SCAN relaxations of forms, paths and saddles in the DFT code, 32 runs (203 to 205 atoms): 10 to 73 s each on one H100.", "r²SCAN single point, with a search for lower electronic states, in the DFT code, 21 runs (203 to 205 atoms): 17 to 23 s each on one H100.", "PBEsol stresses of the perfect crystal, for its lattice, in the DFT code (1 atoms): 4 s on 16 vCPUs (AMD EPYC).", "PBEsol single point, with a search for lower electronic states, in the DFT code, 10 runs (203 to 205 atoms): 15 to 23 s each on one H100.", "RPBE stresses of the perfect crystal, for its lattice, in the DFT code (1 atoms): 4 s on 16 vCPUs (AMD EPYC).", "RPBE single point, with a search for lower electronic states, in the DFT code, 10 runs (203 to 205 atoms): 15 to 22 s each on one H100.", "r²SCAN single point, with a search for lower electronic states, in the DFT code (204 atoms): 198 s on 16 vCPUs (AMD EPYC).", "PBEsol single point, with a search for lower electronic states, in the DFT code (204 atoms): 150 s on 16 vCPUs (Intel Xeon).", "RPBE single point, with a search for lower electronic states, in the DFT code (204 atoms): 126 s on 16 vCPUs (AMD EPYC 9R45).", "r²SCAN relaxations of forms, paths and saddles in the DFT code, 4 runs (107 to 108 atoms): 48 to 170 s each on 8 vCPUs (AMD EPYC).", "r²SCAN single point, with a search for lower electronic states, in the DFT code, 7 runs (107 to 108 atoms): 76 to 95 s each on 8 vCPUs (AMD EPYC).", "PBEsol single point, with a search for lower electronic states, in the DFT code, 5 runs (107 to 108 atoms): 37 to 47 s each on 8 vCPUs (AMD EPYC).", "RPBE single point, with a search for lower electronic states, in the DFT code, 5 runs (107 to 108 atoms): 39 to 50 s each on 8 vCPUs (AMD EPYC)."]}